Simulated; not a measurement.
{"property": "nucleation of a metal on a surface: a small cluster, flat against heaped", "metal": "Cu", "atoms": 5, "substrate": "bare TiN(100)", "series": ["Cu clusters on bare TiN(100), by the number of atoms", "Clusters of 5 atoms on bare TiN(100), by the metal", "Clusters of 5 Cu atoms, by the substrate"], "slab": "The slab was cut from the bulk crystal, with 4 atomic layers. The lowest 2 are held at the bulk's places. Its cell has 104 atoms. ", "method": "Plane-wave PAW DFT, with a dipole correction, a 3×3 k-mesh and 0.15 eV of Gaussian smearing, from which the energies are extrapolated to none. r²SCAN+rVV10 (cutoff 510 eV) chose the structures. RPBE (510 eV) and PBEsol (510 eV) relaxed those again wherever they give a value, with no wider search. All are on r²SCAN+rVV10's lattice. In the DFT code each final energy had a search for lower electronic states with collinear spins, which doesn't try every magnetic order. There is no spin–orbit, zero-point or thermal term, and no vibrations were calculated. The free atom is in each method's lowest state, which needn't be the real atom's.", "search": "The learned potentials PET-MAD-S v1.6.0 and PET-OMat-S v1.0.0 (with D3) and a third one relaxed 470 random, grown and altered starts, and any that split or came within 4.3 Å of its periodic image was dropped. r²SCAN+rVV10 at 450 eV on a 2×2 k-mesh shifted off Γ began to relax 23 of their low structures, and went on with 5, of which 3 had the full settings. A potential also chose some of the relaxations' steps, but every structure here ends on DFT's own forces (at most 0.06 eV/Å, or 0.08 in the other relaxed methods).", "definitions": "A cluster is heaped if an atom sits on top of others, or stands over 1.2 Å above one and clearly further from the slab, so an upright one counts. Any other is called flat, and can be tilted, puckered or even three-dimensional. Either may be a saddle. One under which a bond of the slab has parted counts apart, as reacted. Reactions, alloying and defects weren't searched for. But for their difference, the energies are of the lower of flat and heaped, and a positive binding is a gain.", "known_errors": "This method missed our own marks against measurements. In r²SCAN+rVV10, dimers' binding on metals had a median error of 47% (0.09 eV; always guessing the measured median gives 34%), too strong in 6 of 14, with the right sign in 10 of 11 changes over 0.1 eV. Lone atoms' binding, nearly all on metals, had a median error of 26% (0.53 eV; always guessing the measured median gives 15%), too strong in 21 of 26, with the right sign in 48 of 62 changes over 0.1 eV. Whether the flat cluster of six is the lower gave the observed wetting in 50 of 59 pairs, and wrongly said 'wets' in 9 and 'does not wet' in 0, while guessing that metals alone are wetted gets 50. No nitride, silica or passivated face was among these. A search of twice the effort from another seed, on 25 random pairs of this sort, ended over 0.1 eV lower for 8 of 129 structures and as much higher for 1 (by at most 1.2 eV, or 11% of that one's binding against free atoms). It found 6 forms that the first hadn't, and missed 3. With a denser mesh (and a metal one layer thicker) or a wider sheet, the binding per atom of 12 clusters of four against free atoms moved by at most 0.09 eV (2%). Heaped less flat moved by at most 0.11 eV (10% of its mean size), but for one case whose new search missed the lowest heap, by 2.0 eV.", "note": "Its flat form's atoms differ in height by 1.1 Å, so that form isn't a level layer.", "energies_eV": {"heaped less flat, for the whole cluster (positive if flat is lower)": {"r²SCAN+rVV10": -0.54, "RPBE": -0.24, "PBEsol": -0.59}, "binding per atom, against lone adatoms": {"r²SCAN+rVV10": 1.06, "RPBE": 0.77, "PBEsol": 1.07}, "binding of the last atom, against a lone adatom": {"r²SCAN+rVV10": 1.78, "RPBE": 1.24, "PBEsol": 1.76}, "energy per atom over the bulk metal": {"r²SCAN+rVV10": 1.12, "RPBE": 0.97, "PBEsol": 1.09}, "binding per atom, against free atoms": {"r²SCAN+rVV10": 3.01, "RPBE": 2.06, "PBEsol": 2.99}, "binding against two clusters, of 3 and 2 atoms": {"r²SCAN+rVV10": 2.03, "RPBE": 1.56, "PBEsol": 2.0}}, "agreement_on_the_sign": {"heaped less flat, for the whole cluster (positive if flat is lower)": "all 3 methods agree", "binding per atom, against lone adatoms": "all 3 methods agree"}, "structures_in_r²SCAN+rVV10": {"surface_cell_ang": [[10.77, 0.0], [0.0, 10.77]], "flat": {"shape": "three-dimensional", "raised_atoms": 0, "distances_between_neighbours_ang": [2.33, 2.33, 2.34, 2.37, 2.4, 2.45, 2.45], "each_atom's_nearest_in_the_slab_ang": ["N 1.94", "N 1.95", "Ti 3.07, N 3.44", "Ti 2.71", "N 1.93"], "heights_over_the_clean_slab's_highest_atom_but_H_ang": [1.82, 1.85, 2.93, 2.65, 1.84], "largest_move_of_a_slab_atom_but_H_ang": 0.12, "bader_charge_e": -0.41, "atoms'_Hirshfeld_moments_muB": [0.0, 0.0, 0.0, 0.0, 0.0], "moment_of_the_cell_muB": 0.0, "work_function_eV": 3.91, "binding_within_the_cluster_lifted_off_and_frozen_eV": 9.07, "binding_of_that_frozen_cluster_to_the_slab_eV": 5.45, "distance_to_its_periodic_image_ang": 7.0, "atoms_from_its_middle_ang": ["Cu -1.61 -0.02 -0.40", "Cu 0.04 1.78 -0.37", "Cu 0.42 -0.30 0.71", "Cu -1.08 -2.15 0.43", "Cu 2.23 0.69 -0.38"], "nearest_slab_atoms_ang": ["N 2.62 0.56 -2.26", "N -1.56 -0.28 -2.32", "N 0.10 2.28 -2.25", "Ti 0.52 0.07 -2.33", "Ti -2.02 1.87 -2.27", "Ti -1.15 -2.37 -2.27", "Ti 2.19 2.70 -2.32", "Ti -3.66 -0.68 -2.33", "Ti 3.02 -1.53 -2.35", "Ti 4.68 1.00 -2.36", "Ti -0.32 4.35 -2.35", "N -4.06 1.42 -2.23", "N 0.94 -1.93 -2.27"]}, "heaped": {"shape": "three-dimensional", "raised_atoms": 1, "distances_between_neighbours_ang": [2.33, 2.33, 2.33, 2.33, 2.51, 2.51, 2.51, 2.51], "each_atom's_nearest_in_the_slab_ang": ["N 1.95", "N 1.95", "Ti 3.54", "N 1.95", "N 1.95"], "heights_over_the_clean_slab's_highest_atom_but_H_ang": [1.85, 1.85, 3.36, 1.85, 1.85], "largest_move_of_a_slab_atom_but_H_ang": 0.09, "bader_charge_e": -0.27, "atoms'_Hirshfeld_moments_muB": [0.0, 0.0, 0.0, 0.0, 0.0], "moment_of_the_cell_muB": 0.0, "work_function_eV": 4.07, "binding_within_the_cluster_lifted_off_and_frozen_eV": 8.74, "binding_of_that_frozen_cluster_to_the_slab_eV": 6.32, "distance_to_its_periodic_image_ang": 7.3, "atoms_from_its_middle_ang": ["Cu -1.74 -0.35 -0.30", "Cu -0.35 1.74 -0.30", "Cu 0.00 0.00 1.21", "Cu 1.74 0.35 -0.30", "Cu 0.35 -1.74 -0.30"], "nearest_slab_atoms_ang": ["N 2.10 0.42 -2.22", "N -2.10 -0.42 -2.22", "N 0.42 -2.10 -2.22", "N -0.42 2.10 -2.22", "Ti 0.00 0.00 -2.33", "Ti 2.52 -1.68 -2.23", "Ti -1.68 -2.52 -2.23", "Ti 1.68 2.52 -2.23", "Ti -2.52 1.68 -2.23", "Ti 4.17 0.84 -2.28", "Ti -0.84 4.17 -2.28", "Ti -4.17 -0.84 -2.28", "Ti 0.84 -4.17 -2.28"]}}, "lone_adatom": {"binding_against_the_free_atom_eV": {"r²SCAN+rVV10": 1.95, "RPBE": 1.3, "PBEsol": 1.92}, "in_r²SCAN+rVV10": {"each_atom's_nearest_in_the_slab_ang": ["N 1.99"], "heights_over_the_clean_slab's_highest_atom_but_H_ang": [1.87], "largest_move_of_a_slab_atom_but_H_ang": 0.08, "bader_charge_e": -0.27, "atoms'_Hirshfeld_moments_muB": [0.0], "moment_of_the_cell_muB": 0.0, "work_function_eV": 3.49}}, "free_atom's_unpaired_electrons": {"r²SCAN+rVV10": 1.0, "RPBE": 1.0, "PBEsol": 1.0}, "bulk_metal_cohesive_energy_eV": {"r²SCAN+rVV10": 4.14, "RPBE": 3.04, "PBEsol": 4.08}, "clean_slab_in_r²SCAN+rVV10": {"work_function_eV": 2.77}, "other_runs": "Those of the lone adatom, the clean slab and the other references are in this pair's record of two atoms, and each smaller cluster's in its own.", "run_times": ["relaxations with a learned potential, and not DFT, 5 runs (109 atoms): 1 to 19 s each on one shared H100.", "search for a cluster's structures on the learned potential PET-MAD-S v1.6.0 (109 atoms): 258 s on 8 vCPUs (Intel Xeon).", "search for a cluster's structures on the learned potential PET-OMat-S v1.0.0 (109 atoms): 288 s on 8 vCPUs (AMD EPYC).", "r²SCAN+rVV10 points of a first look at a cluster, in the DFT code, 12 runs (109 atoms): 77 to 92 s each on 8 vCPUs (AMD EPYC).", "r²SCAN+rVV10 points of a first look at a cluster (first steps chosen on PET-OMat-S v1.0.0, corrected to them), in the DFT code, 7 runs (109 atoms): 82 to 143 s each on 8 vCPUs (AMD EPYC).", "r²SCAN+rVV10 points of a first look at a cluster (first steps chosen on PET-MAD-S v1.6.0, corrected to them), in the DFT code, 4 runs (109 atoms): 80 to 100 s each on 8 vCPUs (AMD EPYC).", "r²SCAN+rVV10 points that relax a cluster, with the search for lower states (first steps chosen on PET-MAD-S v1.6.0, corrected to them), in the DFT code, 2 runs (109 atoms): 432 to 457 s each on 32 vCPUs (AMD EPYC).", "r²SCAN+rVV10 points that relax a cluster, with the search for lower states, in the DFT code (109 atoms): 380 s on 32 vCPUs (AMD EPYC).", "RPBE points that relax a cluster, with the search for lower states (first steps chosen on PET-MAD-S v1.6.0, corrected to them), in the DFT code, 2 runs (109 atoms): 225 to 319 s each on 32 vCPUs (AMD EPYC).", "PBEsol points that relax a cluster, with the search for lower states (first steps chosen on PET-MAD-S v1.6.0, corrected to them), in the DFT code, 2 runs (109 atoms): 195 to 197 s each on 32 vCPUs (AMD EPYC).", "r²SCAN+rVV10 single points of a cluster lifted off its slab, with the search for lower states, in the DFT code, 2 runs (5 atoms): 79 to 85 s each on 8 vCPUs (AMD EPYC)."]}